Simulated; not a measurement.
{"title": "Diffusion of Be through Mo₂C, as an interstitial", "series": ["Be in conducting carbides, between the sites", "Guests in Mo₂C, between the sites"], "method": "Plane-wave PAW DFT in our DFT code, in a neutral periodic cell of the ideal crystal, of fixed size, at 0 K, with no zero-point energy or spin–orbit coupling. The learned potential PET-OMat-S 1.0 proposed starting structures, and gives none of the values. r²SCAN relaxed them with quicker settings: a 2×2×2 k-mesh, a smearing of 0.2 eV, coarser grids, larger cores for a host's late metals, and plane waves that fade out around 390 eV. r²SCAN's energies are single points at those structures, on a 6×6×5 mesh (interpolated from a coarser one) with that cutoff at 450 eV and a search for lower electronic and magnetic states, and are extrapolated from a smearing of 0.1 eV to none. PBEsol, RPBE and optB86b-vdW gave single points on the coarse mesh, with spin only where r²SCAN has moments and with those structures stretched to each one's own lattice, and take r²SCAN's correction for the mesh.", "search": "The potential found 8 forms and tried 49 paths between them. r²SCAN then made 13 relaxations, screened the saddles that could matter by single points, and made 6 climbing-image elastic bands, from bent starts. No saddle's vibrations were calculated. The search lets the guest push out a host atom that stays near, but adds no other defect to the ideal crystal. This is diffusion through the perfect lattice, while in a real film grain boundaries are often much faster.", "definitions": "The migration barrier is the highest saddle of the lowest path found on which the guest can travel without end, over the defect's lowest form. The highest saddle over the guest's own element is the solution energy plus the barrier. The guest comes from hexagonal close-packed Be. The host's formation energy takes its carbon from diamond. A relaxation volume is by how much the defect would swell the crystal at a fixed shape (which the bulk modulus also assumes), and directions are on the conventional cell's three axes.", "known_errors": "Interstitials' barriers in compounds haven't been checked against measurements. In tests, a final mesh 1.6 times as dense moved 9 barriers by 0.01 eV on average (0.4% of their size, and 0.03 eV at most), and 21 vacancies' formation energies by 0.03 eV on average (1.4% of their size, and 0.13 eV at most). Cells of twice the size moved 14 barriers by 0.09 eV on average (3.0% of their size, and 0.39 eV at most), and 12 vacancies' formation energies by 0.07 eV on average (2.3% of their size, and 0.29 eV at most). VASP in our DFT code's place moved 7 barriers by 0.01 eV on average (0.3% of their size, and 0.02 eV at most), and 4 vacancies' formation energies by 0.01 eV on average (0.3% of their size, and 0.02 eV at most). The search can miss a lower path or form. Of 53 routes that a test searched again, twice as hard and with other potentials, 4 ended with a saddle or a resting form over 0.1 eV lower, and 2 with one that much higher, by up to 23% of the barrier. ", "host": {"name": "Mo₂C", "structure": "anti-α-PbO₂ type", "space_group": "Pbcn (60)", "r²SCAN lattice constants, Å": [4.725, 6.052, 5.209], "r²SCAN bulk modulus, GPa": 308, "supercell": "144 sites, at least 12.05 Å from their images", "formation energy, eV per atom": {"r²SCAN": -0.17, "PBEsol": -0.2, "RPBE": -0.18, "optB86b-vdW": -0.19}, "r²SCAN mean Bader charges, e": {"Mo": 0.8, "C": -1.61}, "r²SCAN chemical potentials, in eV from the pure elements'": {"Mo-rich": {"Mo": 0.0, "C": -0.51}, "C-rich": {"Mo": -0.25, "C": 0.0}}}, "values": {"migration barrier, eV": {"r²SCAN": 2.03, "PBEsol": 2.03, "RPBE": 1.97, "optB86b-vdW": 1.96}, "solution energy, eV": {"r²SCAN": 1.7, "PBEsol": 1.72, "RPBE": 1.69, "optB86b-vdW": 1.65}, "highest saddle over the guest's own element, eV": {"r²SCAN": 3.73, "PBEsol": 3.75, "RPBE": 3.66, "optB86b-vdW": 3.61}, "directions": "That barrier is for travel within the (0 1 0) plane or any equivalent.", "migration barrier in all three dimensions, eV": {"r²SCAN": 2.17, "PBEsol": 2.15, "RPBE": 2.05, "optB86b-vdW": 2.08}, "agreement": "r²SCAN, PBEsol, RPBE and optB86b-vdW put the migration barrier from 1.96 to 2.03 eV, a spread of 3% of r²SCAN's value."}, "rates": {"about": "Each is log₁₀ of a rate in s⁻¹, as ν exp(−E/kT) with that functional's energy. ν is 9.3 THz, the frequency in a sine-shaped well of the limiting hop's r²SCAN height, length and mass. That leaves out the entropy and the number of equivalent hops, which can add two or more decades, and an error of 0.1 eV is 0.75 decades at 400 °C.", "one interstitial's passages over the highest saddle": {"100 °C": {"r²SCAN": -14.5, "PBEsol": -14.5, "RPBE": -13.6, "optB86b-vdW": -13.5}, "400 °C": {"r²SCAN": -2.2, "PBEsol": -2.2, "RPBE": -1.7, "optB86b-vdW": -1.7}, "800 °C": {"r²SCAN": 3.4, "PBEsol": 3.4, "RPBE": 3.7, "optB86b-vdW": 3.8}}}, "the lowest form, in r²SCAN": {"form": "The guest lies off the sites, 1.97 Å from the nearest.", "guest's nearest atoms' distances, Å": {"C": [1.98], "Mo": [2.19, 2.19, 2.21, 2.28, 2.3, 2.3]}, "guest's Bader charge, e": 1.09, "guest's Bader volume, Å³": 3.1, "guest's moment, μB": 0.0, "relaxation volume, Å³": 7.0, "atoms around the guest (x y z from it, Å)": "C -1.98 0.02 -0.01; Mo -1.03 -0.06 -1.93; Mo -1.03 1.71 0.90; Mo -1.05 -1.69 0.96; Mo 1.43 -0.03 1.77; Mo 1.43 1.56 -0.89; Mo 1.43 -1.55 -0.91; C 2.61 0.03 -0.01; C 0.21 -1.54 2.61; C 0.23 -3.03 -0.01; C 0.25 -1.55 -2.65; C 0.24 3.10 -0.02"}, "the highest saddle, in r²SCAN": {"on a hop in which": "the guest moves 3.56 Å", "guest's nearest atoms' distances, Å": {"C": [1.8, 1.82, 2.19], "Mo": [2.11, 2.14, 2.22, 2.34]}, "guest's Bader charge, e": 1.47, "guest's Bader volume, Å³": 2.0, "guest's moment, μB": 0.0, "relaxation volume, Å³": 7.9, "atoms around the guest (x y z from it, Å)": "C 0.84 -1.44 0.69; C -1.16 1.28 0.58; Mo -0.44 -0.25 2.05; Mo -0.03 1.68 -1.31; C 0.99 -0.11 -1.95; Mo -0.09 -1.84 -1.24; Mo 2.32 -0.19 -0.29; Mo -2.44 -0.16 -0.28; Mo -0.12 2.83 1.51"}, "path": {"about": "Energies here are r²SCAN's with the quicker settings, over form A, which is the lowest with the final ones. These hops can be repeated without end, and each round advances the guest by 2.6 Å along [0 0 1] on average.", "forms": {"A": {"energy, eV": 0.0, "form": "The guest lies off the sites, 1.97 Å from the nearest."}}, "hops": [{"from": "A", "to": "A", "in which": "the guest moves 3.56 Å", "top, eV": 2.06}]}, "run_times": ["r²SCAN relaxation of the perfect supercell, in our DFT code (144 atoms): 133 s on 16 vCPUs (AMD EPYC).", "r²SCAN single points at the full cutoff, on the fine mesh with a search for lower electronic states, and on the coarse mesh, in our DFT code (144 atoms): 696 s on 32 vCPUs (AMD EPYC).", "single points in PBEsol, RPBE, optB86b-vdW, in our DFT code (144 atoms): 395 s on 8 vCPUs (AMD EPYC).", "relaxations of a reference crystal or molecule in each functional, in our DFT code, 8 runs (1 to 12 atoms): 5 to 66 s each on 8 vCPUs (AMD EPYC, Intel Xeon).", "a search for forms and paths with the learned potential PET-OMat-S 1.0, which only proposes structures (145 atoms): 714 s on 8 vCPUs (Intel Xeon).", "a stretch of the search for the lowest path, which is many r²SCAN relaxations and elastic bands, in our DFT code (145 atoms): 199 s on one H100.", "r²SCAN single points at the full cutoff, on the fine mesh with a search for lower electronic states, and on the coarse mesh, in our DFT code, 3 runs (145 atoms): 42 to 52 s each on one H100.", "single points in PBEsol, RPBE, optB86b-vdW, in our DFT code (145 atoms): 30 s on one H100."]}